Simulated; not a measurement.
{"series": "Adsorption of B2H6 on Ru(0001)", "what_changes": "how the surface is ended", "about": "These values are gathered from the members' own records, and the series may have further members that aren't given here. A pair of members is compared in the methods that have both. The methods disagree on it if two put it in opposite orders, each by more than any stated margin, and it's otherwise too close to tell if one is within that margin. Signs are counted likewise. A percentage is null where the mean size is within the margin. Agreement between methods doesn't show that they're right.", "quantities": [{"quantity": "adsorption energy, in eV", "methods_and_checks": ["Plane-wave PAW DFT, with one adsorbate in a periodic slab's cell. A learned potential proposed the poses, r²SCAN+rVV10 relaxed the best, and the other functionals took its lowest structure, which they relaxed again on metals and left as it was elsewhere, so another form may be lower in them. Each value is for the lowest structure found in which the adsorbate stays whole, counted from the clean slab and the free adsorbate, and is negative for binding. A member that reacted in every start, or in effect in its lowest structure, is missing. Reactions weren't searched for and no barrier was calculated, so a member with no remark on a lower product may be only metastable too. Members can also differ in their cell, as each one's coverage shows, and unlike surfaces in their slab's thickness and in how fully they're ended."], "members": [{"member": "Ru(0001), with a full layer of H in fcc hollows", "note": "1.0 per nm²; no bond to the surface; its class is unchecked against measurements", "r²SCAN+rVV10": -0.25, "rev-vdW-DF2": -0.23, "vdW-DF2": -0.22}, {"member": "Ru(0001), with a quarter layer of O in hcp hollows (2×2)", "note": "1.0 per nm²; H bonded to the surface's Ru at 1.77 Å; the search also met a lower product of a reaction, at -2.03 eV in r²SCAN+rVV10; its class is unchecked against measurements", "r²SCAN+rVV10": -0.87, "rev-vdW-DF2": -0.74, "vdW-DF2": -0.47, "RPBE": -0.08}], "agreement": {"margin": 0.05, "all methods": {"on_each_member's_sign": {"agree": 2, "disagree": 0}, "on_each_pair's_order": {"agree": 1, "disagree": 0}}, "rev-vdW-DF2 against r²SCAN+rVV10": {"on_each_member's_sign": {"agree": 2, "disagree": 0}, "on_each_pair's_order": {"agree": 1, "disagree": 0}, "mean_difference": 0.075, "mean_absolute_difference_as_percent_of_the_mean_size": 13.4, "mean_absolute_difference_in_changes_between_members_as_percent_of_their_mean_size": 17.7}, "vdW-DF2 against r²SCAN+rVV10": {"on_each_member's_sign": {"agree": 2, "disagree": 0}, "on_each_pair's_order": {"agree": 1, "disagree": 0}, "mean_difference": 0.215, "mean_absolute_difference_as_percent_of_the_mean_size": 38.4, "mean_absolute_difference_in_changes_between_members_as_percent_of_their_mean_size": 59.7}}}]}